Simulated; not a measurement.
{"material": "amorphous Ge₃₁Si₇S₆₂", "family": "chalcogenide glasses", "design": {"Ge": 31, "As": 0, "Sb": 0, "Si": 7, "Ga": 0, "chalcogens": {"S": 100}}, "nominal_atomic_percent": {"Ge": 31, "Si": 7, "S": 62.0}, "method": "One small cell of this glass, which a learned potential quenched from the melt. r²SCAN-D3 in the DFT code relaxed the atoms without spin, in a cell whose volume the potential had set, and HSE06 was run on the result. A gap lies between a cell's highest filled and lowest empty levels at Γ. The gap without tail states leaves about four orbitals per hundred atoms out of each band. The formation energy is from the elements' crystals, with no correction. The quench is many orders of magnitude faster than any real melt's, and the glass has no hydrogen or pores, so a deposited film may be denser or lighter. This composition may crystallise or unmix when it is really melted. In tests r²SCAN-D3 lowered the potential's resting cells by 20 to 75 meV/atom, so the potential's structures are approximate.", "check_against_measurements": "None of these values has been checked against measurements.", "atoms_in_the_cell": {"Ge": 25, "S": 50, "Si": 6}, "shows_crystalline_order": false, "formation_energy_ev_per_atom": -0.346, "r2scan_gap_ev": 1.437, "r2scan_gap_without_tail_states_ev": 2.311, "hse06_gap_ev": 1.922, "hse06_gap_without_tail_states_ev": 2.932, "relaxation": {"converged": true, "steps": 10, "energy_change_ev": -1.551, "largest_force_left_ev_per_angstrom": 0.056}, "structure_from_the_learned_potential": {"cubic_cell_side_angstrom": 13.01, "positions_angstrom": {"Ge": [[3.007, 0.21, 3.29], [12.21, 8.007, 10.902], [11.8, 11.681, 11.644], [12.558, 2.053, 11.623], [9.185, 3.379, 6.96], [12.701, 1.195, 3.671], [5.335, 7.998, 10.971], [10.525, 9.805, 1.617], [7.173, 6.616, 1.461], [0.36, 0.111, 8.951], [11.182, 10.503, 8.282], [1.799, 4.959, 3.953], [9.607, 10.537, 4.858], [8.637, 1.437, 1.377], [3.825, 3.281, 4.039], [1.393, 4.318, 12.125], [4.26, 4.87, 10.256], [4.197, 10.605, 2.552], [7.044, 3.622, 12.307], [2.416, 8.238, 4.567], [8.86, 8.781, 11.973], [7.624, 0.284, 5.229], [12.471, 6.858, 5.861], [3.708, 0.575, 9.989], [4.095, 6.357, 0.694]], "S": [[11.464, 0.552, 12.851], [8.151, 4.535, 0.983], [0.801, 4.783, 6.147], [3.776, 1.994, 2.186], [2.254, 0.963, 8.212], [11.656, 2.099, 5.649], [2.989, 9.879, 8.977], [12.577, 8.849, 8.726], [7.192, 1.43, 12.552], [1.971, 10.136, 5.636], [12.203, 10.0, 0.105], [7.081, 7.148, 12.102], [6.137, 10.025, 10.432], [5.381, 12.698, 8.604], [5.874, 10.6, 1.041], [11.314, 9.656, 3.697], [6.974, 4.743, 7.136], [5.604, 4.728, 3.894], [10.171, 11.38, 10.123], [0.077, 3.619, 3.037], [4.812, 2.966, 9.131], [5.439, 9.826, 6.838], [2.324, 11.623, 1.87], [3.493, 8.02, 12.151], [10.798, 5.508, 4.9], [8.23, 2.677, 4.812], [9.241, 11.632, 1.2], [0.656, 7.181, 3.689], [1.653, 0.897, 4.895], [9.838, 12.709, 4.823], [4.021, 8.416, 3.021], [6.976, 0.352, 2.783], [1.931, 5.457, 0.93], [4.805, 4.223, 12.363], [9.528, 9.72, 6.95], [9.475, 7.906, 1.123], [8.044, 1.701, 8.166], [5.132, 6.642, 9.219], [12.407, 12.055, 7.235], [4.565, 11.947, 4.28], [7.912, 4.343, 10.356], [2.055, 5.127, 10.147], [7.597, 9.982, 3.951], [3.194, 7.235, 6.423], [10.076, 7.305, 10.668], [12.166, 4.177, 12.163], [0.798, 11.784, 10.685], [1.735, 2.089, 12.143], [4.823, 2.147, 5.784], [11.986, 1.787, 9.488]], "Si": [[6.891, 3.315, 8.82], [3.395, 9.272, 6.991], [4.98, 10.654, 8.756], [12.204, 3.963, 4.968], [7.443, 11.311, 2.289], [6.376, 3.531, 5.429]]}}, "structure_relaxed_by_dft": {"cubic_cell_side_angstrom": 13.01, "positions_angstrom": {"Ge": [[2.937, 0.143, 3.18], [12.133, 7.765, 10.827], [11.69, 11.803, 11.569], [12.557, 2.1, 11.566], [9.37, 3.3, 6.804], [12.529, 1.342, 3.594], [5.376, 7.942, 11.083], [10.426, 9.768, 1.569], [7.307, 6.772, 1.543], [0.429, 0.13, 8.916], [11.283, 10.485, 8.322], [1.844, 5.049, 3.899], [9.689, 10.714, 4.891], [8.549, 1.656, 1.366], [3.6, 3.13, 4.294], [1.384, 4.281, 12.219], [4.25, 4.793, 10.262], [4.135, 10.528, 2.598], [7.102, 3.668, 12.222], [2.273, 8.308, 4.654], [8.914, 8.711, 11.872], [7.55, 0.389, 5.196], [12.42, 7.047, 5.868], [3.807, 0.445, 9.954], [4.226, 6.27, 0.798]], "S": [[11.294, 0.662, 12.751], [8.08, 4.469, 1.026], [0.767, 4.938, 6.127], [3.776, 1.963, 2.288], [2.407, 0.59, 8.111], [11.644, 2.238, 5.702], [3.058, 9.873, 9.081], [12.774, 8.983, 8.963], [7.176, 1.495, 12.484], [1.982, 10.183, 5.779], [11.999, 9.992, 12.915], [7.126, 7.031, 12.184], [6.256, 9.881, 10.469], [5.537, 12.559, 8.617], [5.891, 10.38, 1.186], [11.356, 9.927, 3.582], [6.999, 4.752, 7.108], [5.37, 4.738, 3.992], [10.119, 11.439, 10.031], [12.995, 3.812, 3.043], [4.872, 2.938, 9.11], [5.473, 9.567, 6.93], [2.401, 11.565, 1.662], [3.559, 7.896, 12.27], [10.69, 5.645, 4.982], [8.215, 2.723, 4.726], [9.087, 11.493, 1.061], [0.497, 7.446, 3.701], [1.449, 0.701, 4.716], [9.855, 12.862, 4.9], [3.948, 8.377, 3.159], [6.925, 0.368, 2.733], [2.038, 5.441, 0.976], [4.837, 4.214, 12.35], [9.751, 9.623, 6.873], [9.732, 7.713, 1.084], [8.099, 1.642, 8.127], [5.189, 6.568, 9.312], [12.393, 12.082, 7.252], [4.487, 11.914, 4.275], [7.954, 4.397, 10.292], [2.062, 5.044, 10.203], [7.701, 10.049, 4.033], [3.059, 7.182, 6.452], [9.963, 7.511, 10.271], [12.149, 4.244, 12.084], [0.747, 11.933, 10.779], [1.671, 2.057, 12.271], [4.974, 1.992, 5.852], [12.165, 1.908, 9.396]], "Si": [[6.981, 3.289, 8.732], [3.368, 9.197, 7.084], [5.088, 10.53, 8.79], [12.154, 4.146, 4.99], [7.401, 11.334, 2.351], [6.315, 3.541, 5.407]]}}, "run_times": ["a learned potential's quench at 0.5 K/ps in LAMMPS, 4 melts to a run, 4 runs (400 atoms): 4,665 to 4,936 s each on 4 vCPUs (AMD EPYC, Intel Xeon).", "a learned potential's quench of 6 small cells in LAMMPS (81 atoms): 266 s on 4 vCPUs (Intel Xeon).", "r²SCAN-D3 relaxation, 6 runs (80 to 81 atoms): 86 to 373 s each on 16 vCPUs (AMD EPYC, Intel Xeon).", "r²SCAN-D3 single point, 6 runs (80 to 81 atoms): 7 to 14 s each on 16 vCPUs (AMD EPYC).", "HSE06 single point, 6 runs (80 to 81 atoms): 17 to 62 s each on 16 vCPUs (AMD EPYC, Intel Xeon)."]}